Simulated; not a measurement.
{"formula": "K5BrO6", "space_group": "C2/m", "property": "band gap", "method": {"name": "HSE06, without phonons or spin–orbit coupling, but for the values that name the coupling", "program": "dft", "known_error": "In our tests on 150 semiconductors to which it gave 1 to 4 eV, HSE06 missed the measured gap by 0.3 eV on average, and was up to about 1 eV too narrow in ionic ones."}, "notes": ["Coordinates of k are in the reciprocal axes of the conventional cell."], "values": {"band_gap_eV": 2.5, "gap_type": "indirect", "valence_top_at": "zone-boundary point k = (0.5, 0.5, −0.5)", "conduction_bottom_at": "Γ", "least_direct_gap_eV": 2.56, "least_direct_gap_at": "Γ", "band_gap_with_spin_orbit_eV": 2.5}, "structure": {"cell": {"a": 6.404, "b": 10.861, "c": 6.157, "beta": 111.3}, "sites": [["K", "2a", 0, 0, 0], ["K", "4g", 0, 0.3326, 0], ["K", "4h", 0, 0.1657, 0.5], ["Br", "2d", 0, 0.5, 0.5], ["O", "4i", 0.3292, 0, 0.6795], ["O", "8j", 0.1799, 0.3805, 0.6864]], "relaxed_in": "r²SCAN", "starting_structure": "a guess, made by putting other elements into a structure that a learned potential had relaxed, and scaling its cell"}, "ground_state": {"method": "r²SCAN", "program": "dft", "energy_above_hull_meV_per_atom": 266, "band_gap_eV": 1.28, "magnetic_order": "none"}, "notes_on_the_results": {"notes": ["Spin–orbit coupling doesn't change the gap in r²SCAN on this structure, and so is taken not to change HSE06's."]}, "run_times": {"this_property": ["HSE06 single point with band energies (12 atoms, 100 k-points, bands at 5 k-points): 42 s on 16 vCPUs (Intel Xeon).", "r²SCAN+SOC single point with band energies (12 atoms, 60 k-points, with a search for the band edges over many further k-points): 18 s on 16 vCPUs (Intel Xeon).", "Together these used 16 vCPU-minutes.", "Of these, the runs added for a study of the band edges with spin–orbit coupling (methods run: r²SCAN+SOC) used 4.8 vCPU-minutes.", "A calculation may also rest on runs that weren't added for it."]}}